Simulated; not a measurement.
{"subject": "Diffusion of H along the Σ3 (112)[1-10] symmetric tilt boundary of Ir (fcc)", "series": ["Solutes and the host's own atoms diffusing along the Σ3 (112)[1-10] symmetric tilt boundary of Ir (fcc), in which the moving element changes", "Diffusion of H along grain boundaries of Ir (fcc), in which the boundary changes", "Diffusion of H along the Σ3 (112)[1-10] symmetric tilt boundary of metals, in which the host changes"], "method": "Plane-wave PAW r²SCAN, at a cutoff of 570 eV, with no spin–orbit coupling, zero-point energy, tunnelling or entropy. The periodic cell has 128 sites and one defect, 8.6 Å from its images. Its size is fixed, as are the atoms at its second boundary, 12.8 Å away. The perfect crystal's cell has 108 sites, and meshes that are about as dense. A learned potential proposed the defect's forms and the hops between them, some of several atoms at once, within about 4.5 Å of the boundary. An optimiser of ours then relaxed on r²SCAN's forces the forms that might be lowest, and the forms and saddles of the lowest routes, aiming at 0.03 eV/Å, on 5 k-points and with a Gaussian smearing of 0.25 eV. Those runs had no spin. Hops in which atoms pass from site to site in a ring round the cell were left out. Each relaxed hop was traced from end to end, in steps that move no atom by more than about 0.7 Å, so a short one may have no points but its ends and its top. No frequencies were calculated. Each energy is a single point on 31 k-points, with a search for lower electronic states, extrapolated from a smearing of 0.15 eV. There the program solves a few k-points and interpolates to the rest, and the search's trials take a coarser mesh. The other methods are such single points on r²SCAN's deciding structures, on 31 k-points, scaled to their own volume of Ir: PBEsol (480 eV, lengths × 0.9959) and RPBE (480 eV, lengths × 1.011). Lengths, charges and moments are r²SCAN's. A route is a chain of hops that carries H on without end, at least partly along the named direction, and its migration barrier is its highest point over that defect's lowest form. Each activation energy counts from the lowest state in its own cell, so where the boundary binds the mover it can have a higher one than the crystal and still carry more. An activation energy adds the cost of forming that defect from the lowest state of H in the same cell, with the host's atoms taken from or given to the perfect crystal. H was made to travel only as an interstitial.", "known_errors": "In random cases without a gap, a second search, twice as hard and on another potential, changed the easiest direction's value by 0.03 eV on average (2% of the mean value), and by over 0.1 eV in 4 of 32, and the other direction's by 0.02 eV on average (1% of the mean value), and by over 0.1 eV in 3 of 32. In tests, mostly of metals' grain boundaries, a new search in a cell of about twice the area changed the easiest direction's value by 0.15 eV on average (8% of the mean value), and by over 0.1 eV in 7 of 12, and the other direction's by 0.13 eV on average (6% of the mean value), and by over 0.1 eV in 3 of 11. One ordered boundary or interface at 0 K isn't a real one, which is more disordered and has many routes.", "lab_check": "This sort missed its lab check, of activation energies in metals. Differences between guests in one metal were off by 0.41 eV, or 148% of their measured size. Differences between metals' self-diffusion were off by 0.50 eV, or 54% of their measured size. Most guests' measurements are of the triple product, which includes segregation, and were compared with the route's top over the guest in the perfect crystal. The median of three of our higher-energy boundaries stood for a polycrystal. Each was taken in its easiest direction, though a real polycrystal needs the harder ones too.", "clean_boundary": {"method": "r²SCAN", "crystal": "fcc", "sigma": 3, "disorientation_deg": 60.0, "energy_J_m2": 0.97, "excess_volume_A": 0.23, "work_of_separation_J_m2": 4.98, "roomiest_hole_radius_A": 2.07, "roomiest_hole_radius_in_the_bulk_A": 1.92, "repeat_in_coincidence_cells": 1, "found_by": "A search of 2,336 trials on interatomic potentials, ranked by the learned PET-MAD, varied the grains' slide, the boundary's number of atoms and its repeat, at the crystal's composition. r²SCAN relaxed the lowest candidates, and this is the lowest of those that ended soundly, or the simplest that ties with it."}, "in_the_perfect_crystal": [{"defect": "H on a site", "searched": {"PET-MAD": {"starts": 5, "forms": 1}, "r²SCAN": {"forms": 1}}, "forms": [{"form": "A", "H": {"neighbours_A": {"Ir": [1.84, 1.84, 1.84]}, "next_atom_beyond_those_A": 2.98, "Voronoi_volume_A3": 12.5, "from_the_nearest_Ir_site_A": 1.27, "Bader_charge_e": -0.08}, "over_the_lowest_form_eV": {"r²SCAN": 0.0}}], "lowest_form_over_the_lowest_state_of_H_here_eV": {"r²SCAN": 0.68, "PBEsol": 0.99, "RPBE": 0.7}}, {"defect": "H as an interstitial", "searched": {"PET-MAD": {"starts": 23, "forms": 2, "paths": 8}, "r²SCAN": {"forms": 2, "paths": 1}}, "forms": [{"form": "A", "H": {"neighbours_A": {"Ir": [1.95, 1.96, 1.96, 1.98, 1.98, 1.98]}, "next_atom_beyond_those_A": 3.32, "Voronoi_volume_A3": 7.6, "Bader_charge_e": -0.02}, "over_the_lowest_form_eV": {"r²SCAN": 0.0}}, {"form": "B", "H": {"neighbours_A": {"Ir": [1.77, 1.77, 1.77, 1.77]}, "next_atom_beyond_those_A": 3.19, "Voronoi_volume_A3": 8.7, "Bader_charge_e": -0.19}, "over_the_lowest_form_eV": {"r²SCAN": 0.16}}], "lowest_form_over_the_lowest_state_of_H_here_eV": {"r²SCAN": 0.0, "PBEsol": 0.0, "RPBE": 0.0}, "main_hops": [{"hop": 1, "between_forms": ["A", "B"], "atoms_that_move_A": [["H", 1.65]], "H_at_the_top": {"neighbours_A": {"Ir": [1.69, 1.7, 1.7]}, "next_atom_beyond_those_A": 2.22, "Voronoi_volume_A3": 8.5, "Bader_charge_e": -0.14}, "top_over_its_two_ends_eV": {"r²SCAN": [0.3, 0.14]}, "top_over_the_lowest_form_eV": {"r²SCAN": 0.3}}], "lowest_route_in_any_direction": {"hops_in_a_repeat": 2, "repeat_A": 2.72, "highest_hop": 1, "migration_barrier_eV": {"r²SCAN": 0.3, "PBEsol": 0.43, "RPBE": 0.31}}}], "at_the_boundary": [{"defect": "H on a site", "searched": {"PET-MAD": {"starts": 22, "forms": 9}, "r²SCAN": {"forms": 7}}, "forms": [{"form": "A", "H": {"height_A": 0.32, "neighbours_A": {"Ir": [1.74, 1.74]}, "next_atom_beyond_those_A": 2.85, "Voronoi_volume_A3": 13.5, "from_the_nearest_Ir_site_A": 1.13, "Bader_charge_e": -0.08}, "over_the_lowest_form_eV": {"r²SCAN": 0.0}}, {"form": "B", "H": {"height_A": 4.86, "neighbours_A": {"Ir": [1.83, 1.84, 1.85]}, "next_atom_beyond_those_A": 2.99, "Voronoi_volume_A3": 12.5, "from_the_nearest_Ir_site_A": 1.23, "Bader_charge_e": -0.08}, "over_the_lowest_form_eV": {"r²SCAN": 0.04}}, {"form": "C", "H": {"height_A": 3.69, "neighbours_A": {"Ir": [1.79, 1.86, 1.87]}, "next_atom_beyond_those_A": 2.94, "Voronoi_volume_A3": 12.4, "from_the_nearest_Ir_site_A": 1.28, "Bader_charge_e": -0.08}, "over_the_lowest_form_eV": {"r²SCAN": 0.06}}], "lowest_form_over_the_lowest_state_of_H_here_eV": {"r²SCAN": 1.13, "PBEsol": 1.33, "RPBE": 1.06}}, {"defect": "H as an interstitial", "searched": {"PET-MAD": {"starts": 69, "forms": 19, "paths": 248}, "r²SCAN": {"forms": 3, "paths": 8, "further_tops_looked_at": 21}}, "forms": [{"form": "A", "H": {"height_A": 0.41, "neighbours_A": {"Ir": [1.77, 1.85, 1.89]}, "next_atom_beyond_those_A": 2.21, "Voronoi_volume_A3": 10.1, "Bader_charge_e": -0.08}, "over_the_lowest_form_eV": {"r²SCAN": 0.0}}, {"form": "B", "H": {"height_A": 0.41, "neighbours_A": {"Ir": [1.76, 1.84, 1.89]}, "next_atom_beyond_those_A": 2.25, "Voronoi_volume_A3": 10.2, "Bader_charge_e": -0.08}, "over_the_lowest_form_eV": {"r²SCAN": 0.0}}, {"form": "C", "H": {"height_A": 1.02, "neighbours_A": {"Ir": [1.73, 1.73]}, "next_atom_beyond_those_A": 2.43, "Voronoi_volume_A3": 9.4, "Bader_charge_e": -0.01}, "over_the_lowest_form_eV": {"r²SCAN": 0.09}}], "lowest_form_over_the_lowest_state_of_H_here_eV": {"r²SCAN": 0.0, "PBEsol": 0.0, "RPBE": 0.0}, "main_hops": [{"hop": 1, "between_forms": ["A", "A"], "atoms_that_move_A": [["H", 2.72]], "H_at_the_top": {"height_A": 0.86, "neighbours_A": {"Ir": [1.68]}, "next_atom_beyond_those_A": 2.04, "Voronoi_volume_A3": 9.4, "Bader_charge_e": 0.02}, "top_over_its_two_ends_eV": {"r²SCAN": [0.16, 0.16]}, "top_over_the_lowest_form_eV": {"r²SCAN": 0.16}}, {"hop": 2, "between_forms": ["A", "A"], "atoms_that_move_A": [["H", 3.43]], "H_at_the_top": {"height_A": 0.06, "neighbours_A": {"Ir": [1.66, 1.66, 1.69]}, "next_atom_beyond_those_A": 2.73, "Voronoi_volume_A3": 9.8, "Bader_charge_e": -0.17}, "top_over_its_two_ends_eV": {"r²SCAN": [0.78, 0.78]}, "top_over_the_lowest_form_eV": {"r²SCAN": 0.78}}], "lowest_route_along_[1-10]": {"hops_in_a_repeat": 1, "repeat_A": {"[1-10]": 2.72, "[11-1]": 0.0}, "highest_hop": 1, "migration_barrier_eV": {"r²SCAN": 0.16, "PBEsol": 0.07, "RPBE": 0.1}}, "lowest_route_along_[11-1]": {"hops_in_a_repeat": 2, "repeat_A": {"[1-10]": 0.0, "[11-1]": 6.66}, "highest_hop": 2, "migration_barrier_eV": {"r²SCAN": 0.78, "PBEsol": 0.89, "RPBE": 0.73}}}], "result": {"in the perfect crystal": {"carried_in_r²SCAN_by": "H as an interstitial", "activation_energy_eV": {"r²SCAN": 0.3, "PBEsol": 0.43, "RPBE": 0.31}}, "along [1-10]": {"carried_in_r²SCAN_by": "H as an interstitial", "activation_energy_eV": {"r²SCAN": 0.16, "PBEsol": 0.07, "RPBE": 0.1}}, "along [11-1]": {"carried_in_r²SCAN_by": "H as an interstitial", "activation_energy_eV": {"r²SCAN": 0.78, "PBEsol": 0.89, "RPBE": 0.73}}, "segregation_energy_eV_negative_if_bound": {"r²SCAN": -0.7, "PBEsol": -0.63, "RPBE": -0.61}, "easiest_top_over_the_lowest_state_in_the_perfect_crystal_eV": {"r²SCAN": -0.55, "PBEsol": -0.56, "RPBE": -0.51}, "easiest_direction_less_the_perfect_crystal_eV": {"r²SCAN": -0.14, "PBEsol": -0.36, "RPBE": -0.21}, "agreement": "The methods agree on the sign. In r²SCAN, PBEsol and RPBE the activation energy is lower along the boundary. They span 0.22 eV, or 61% of the largest.", "with_the_segregation_energy_counted": {"about": "That difference plus the segregation energy is the change in the activation energy of the flux of H, while it's dilute and in equilibrium with the perfect crystal. A strongly bound one soon fills its sites, and then gains less.", "easiest_direction_less_the_perfect_crystal_eV": {"r²SCAN": -0.85, "PBEsol": -0.99, "RPBE": -0.82}, "agreement": "The methods agree on the sign. In r²SCAN, PBEsol and RPBE that flux has a lower activation energy along the boundary. They span 0.17 eV, or 17% of the largest."}, "log10_rates": {"about": "The common logarithm of (kT/h) exp(−E/kT), per second, with that activation energy as E. The prefactor is assumed, and entropies and correlation are left out, so it may be off by a few powers of ten.", "at_100_C": {"easiest direction": {"r²SCAN": 10.7, "PBEsol": 11.9, "RPBE": 11.5, "spread": 1.2}, "perfect crystal": {"r²SCAN": 8.8, "PBEsol": 7.1, "RPBE": 8.7, "spread": 1.7}}, "at_400_C": {"easiest direction": {"r²SCAN": 11.9, "PBEsol": 12.6, "RPBE": 12.4, "spread": 0.7}, "perfect crystal": {"r²SCAN": 10.9, "PBEsol": 9.9, "RPBE": 10.8, "spread": 1.0}}}}, "structures": {"of": "H as an interstitial, at the boundary, relaxed in r²SCAN", "cell_A": [[5.4376, 6.6597, 0.0], [-5.4376, 6.6597, 0.0], [0.0, 0.0, 25.5687]], "boundary_at_z_A": 12.78, "symbols": "Ir Ir Ir Ir Ir Ir Ir Ir Ir Ir Ir Ir Ir Ir Ir Ir Ir Ir Ir Ir Ir Ir Ir Ir Ir Ir Ir Ir Ir Ir Ir Ir Ir Ir Ir Ir Ir Ir Ir Ir Ir Ir Ir Ir Ir Ir Ir Ir Ir Ir Ir Ir Ir Ir Ir Ir Ir Ir Ir Ir Ir Ir Ir Ir Ir Ir Ir Ir Ir Ir Ir Ir Ir Ir Ir Ir Ir Ir Ir Ir Ir Ir Ir Ir Ir Ir Ir Ir Ir Ir Ir Ir Ir Ir Ir Ir Ir Ir Ir Ir Ir Ir Ir Ir Ir Ir Ir Ir Ir Ir Ir Ir Ir Ir Ir Ir Ir Ir Ir Ir Ir Ir Ir Ir Ir Ir Ir Ir H", "lowest_form_A": [[-0.68, 8.27, 0.54], [-2.04, 12.76, 1.37], [-2.04, 9.43, 24.2], [-0.68, 11.6, 25.03], [2.04, 1.61, 0.54], [0.68, 6.1, 1.37], [0.68, 2.77, 24.2], [2.04, 4.94, 25.03], [2.04, 8.27, 0.54], [0.68, 12.76, 1.37], [0.68, 9.43, 24.2], [2.04, 11.6, 25.03], [4.76, 8.27, 0.54], [3.4, 12.76, 1.37], [3.4, 9.43, 24.2], [4.76, 11.6, 25.03], [-0.68, 10.52, 2.01], [-2.04, 8.32, 2.84], [-0.68, 12.75, 3.7], [-2.04, 10.54, 4.39], [-0.68, 8.33, 5.21], [-2.04, 12.77, 6.03], [-0.68, 10.54, 6.74], [-2.04, 8.32, 7.56], [-0.68, 12.77, 8.38], [-2.04, 10.55, 9.08], [-0.68, 8.33, 9.94], [-2.04, 12.79, 10.77], [-0.68, 10.55, 11.41], [-2.04, 8.38, 12.24], [-2.04, 11.72, 13.32], [-0.69, 7.24, 14.16], [-2.04, 9.46, 14.8], [-0.68, 11.66, 15.63], [-2.04, 7.23, 16.49], [-0.68, 9.45, 17.19], [-2.04, 11.66, 18.0], [-0.68, 7.21, 18.82], [-2.04, 9.45, 19.54], [-0.68, 11.66, 20.36], [-2.04, 7.21, 21.18], [-0.68, 9.43, 21.88], [-2.04, 11.65, 22.73], [-0.68, 7.19, 23.56], [2.04, 3.86, 2.01], [0.68, 1.66, 2.84], [2.04, 6.09, 3.7], [0.68, 3.88, 4.39], [2.04, 1.67, 5.21], [0.68, 6.11, 6.03], [2.04, 3.88, 6.74], [0.68, 1.66, 7.56], [2.04, 6.11, 8.38], [0.68, 3.9, 9.07], [2.04, 1.66, 9.93], [0.68, 6.13, 10.77], [2.05, 3.9, 11.38], [0.67, 1.68, 12.22], [0.68, 5.1, 13.31], [2.05, 0.56, 14.16], [0.68, 2.77, 14.86], [2.04, 5.01, 15.63], [0.68, 0.57, 16.48], [2.04, 2.79, 17.2], [0.68, 5.0, 18.01], [2.04, 0.55, 18.82], [0.68, 2.79, 19.54], [2.04, 5.0, 20.36], [0.68, 0.55, 21.18], [2.04, 2.77, 21.87], [0.68, 5.0, 22.73], [2.04, 0.53, 23.56], [2.04, 10.52, 2.01], [0.68, 8.32, 2.84], [2.04, 12.76, 3.7], [0.68, 10.54, 4.39], [2.04, 8.33, 5.21], [0.68, 12.77, 6.03], [2.04, 10.54, 6.74], [0.68, 8.32, 7.56], [2.04, 12.77, 8.38], [0.68, 10.55, 9.08], [2.03, 8.33, 9.94], [0.68, 12.78, 10.76], [2.04, 10.55, 11.41], [0.68, 8.38, 12.24], [0.68, 11.71, 13.32], [2.04, 7.24, 14.16], [0.68, 9.46, 14.8], [2.04, 11.66, 15.63], [0.68, 7.23, 16.49], [2.04, 9.45, 17.19], [0.68, 11.66, 18.0], [2.04, 7.21, 18.83], [0.68, 9.44, 19.54], [2.04, 11.66, 20.36], [0.68, 7.21, 21.18], [2.04, 9.43, 21.88], [0.68, 11.65, 22.73], [2.04, 7.19, 23.56], [4.76, 10.52, 2.01], [3.4, 8.32, 2.84], [4.76, 12.75, 3.7], [3.4, 10.54, 4.39], [4.76, 8.33, 5.21], [3.4, 12.77, 6.03], [4.76, 10.54, 6.74], [3.4, 8.32, 7.56], [4.76, 12.77, 8.38], [3.4, 10.55, 9.08], [4.75, 8.32, 9.93], [3.4, 12.79, 10.77], [4.74, 10.56, 11.38], [3.4, 8.38, 12.24], [3.4, 11.71, 13.32], [4.75, 7.22, 14.16], [3.4, 9.46, 14.8], [4.75, 11.67, 15.64], [3.4, 7.23, 16.49], [4.75, 9.45, 17.2], [3.4, 11.66, 18.0], [4.76, 7.21, 18.82], [3.39, 9.45, 19.54], [4.76, 11.66, 20.36], [3.4, 7.21, 21.18], [4.76, 9.43, 21.87], [3.4, 11.65, 22.73], [4.76, 7.19, 23.56], [0.96, 3.28, 13.19]], "top_of_the_easiest_route_A": [[-0.68, 8.27, 0.54], [-2.04, 12.76, 1.37], [-2.04, 9.43, 24.2], [-0.68, 11.6, 25.03], [2.04, 1.61, 0.54], [0.68, 6.1, 1.37], [0.68, 2.77, 24.2], [2.04, 4.94, 25.03], [2.04, 8.27, 0.54], [0.68, 12.76, 1.37], [0.68, 9.43, 24.2], [2.04, 11.6, 25.03], [4.76, 8.27, 0.54], [3.4, 12.76, 1.37], [3.4, 9.43, 24.2], [4.76, 11.6, 25.03], [-0.68, 10.52, 2.01], [-2.04, 8.32, 2.84], [-0.68, 12.75, 3.7], [-2.04, 10.54, 4.39], [-0.68, 8.32, 5.21], [-2.04, 12.77, 6.03], [-0.68, 10.54, 6.75], [-2.04, 8.32, 7.56], [-0.68, 12.77, 8.38], [-2.04, 10.55, 9.08], [-0.68, 8.33, 9.94], [-2.04, 12.78, 10.77], [-0.68, 10.55, 11.41], [-2.04, 8.38, 12.24], [-2.04, 11.71, 13.32], [-0.68, 7.24, 14.16], [-2.05, 9.46, 14.8], [-0.68, 11.66, 15.63], [-2.04, 7.23, 16.49], [-0.68, 9.45, 17.18], [-2.04, 11.66, 18.0], [-0.68, 7.21, 18.82], [-2.04, 9.45, 19.54], [-0.68, 11.66, 20.36], [-2.04, 7.21, 21.17], [-0.68, 9.43, 21.87], [-2.04, 11.65, 22.73], [-0.68, 7.19, 23.56], [2.04, 3.86, 2.01], [0.68, 1.66, 2.84], [2.04, 6.09, 3.7], [0.68, 3.88, 4.39], [2.04, 1.66, 5.21], [0.68, 6.11, 6.03], [2.04, 3.88, 6.75], [0.68, 1.66, 7.56], [2.04, 6.11, 8.38], [0.68, 3.89, 9.08], [2.04, 1.67, 9.94], [0.68, 6.13, 10.77], [2.04, 3.89, 11.41], [0.68, 1.71, 12.23], [0.69, 5.08, 13.32], [2.04, 0.56, 14.16], [0.69, 2.8, 14.79], [2.04, 5.0, 15.63], [0.68, 0.57, 16.48], [2.04, 2.79, 17.19], [0.68, 5.0, 18.0], [2.04, 0.55, 18.82], [0.68, 2.79, 19.54], [2.04, 5.0, 20.36], [0.68, 0.55, 21.18], [2.04, 2.77, 21.87], [0.68, 5.0, 22.73], [2.04, 0.53, 23.56], [2.04, 10.52, 2.01], [0.68, 8.32, 2.84], [2.04, 12.75, 3.7], [0.68, 10.54, 4.39], [2.04, 8.32, 5.21], [0.68, 12.77, 6.03], [2.04, 10.54, 6.74], [0.68, 8.32, 7.56], [2.04, 12.77, 8.38], [0.68, 10.55, 9.08], [2.03, 8.32, 9.93], [0.68, 12.78, 10.77], [2.04, 10.55, 11.4], [0.68, 8.38, 12.24], [0.68, 11.71, 13.32], [2.03, 7.22, 14.16], [0.68, 9.46, 14.8], [2.03, 11.67, 15.64], [0.68, 7.23, 16.49], [2.03, 9.45, 17.2], [0.68, 11.66, 18.0], [2.04, 7.21, 18.82], [0.67, 9.45, 19.54], [2.04, 11.66, 20.36], [0.68, 7.21, 21.18], [2.04, 9.43, 21.87], [0.68, 11.66, 22.73], [2.04, 7.19, 23.56], [4.76, 10.52, 2.01], [3.4, 8.32, 2.84], [4.76, 12.75, 3.7], [3.4, 10.54, 4.39], [4.76, 8.32, 5.21], [3.4, 12.77, 6.03], [4.76, 10.54, 6.74], [3.4, 8.32, 7.56], [4.76, 12.77, 8.38], [3.4, 10.55, 9.08], [4.76, 8.32, 9.93], [3.4, 12.79, 10.77], [4.76, 10.56, 11.39], [3.39, 8.36, 12.23], [3.39, 11.75, 13.31], [4.76, 7.21, 14.15], [3.38, 9.44, 14.79], [4.76, 11.69, 15.65], [3.4, 7.24, 16.48], [4.76, 9.45, 17.19], [3.4, 11.66, 18.0], [4.75, 7.21, 18.82], [3.4, 9.45, 19.54], [4.76, 11.66, 20.36], [3.4, 7.21, 21.18], [4.76, 9.43, 21.87], [3.4, 11.65, 22.73], [4.76, 7.19, 23.56], [-0.98, 3.38, 13.65]]}, "run_times": ["search for forms and paths on the learned potential PET-MAD, 16 runs (108 to 129 atoms): 2 to 276 s each on 8 vCPUs (AMD EPYC, Intel Xeon).", "search for forms and paths on the learned potential PET-MAD (129 atoms): 2,009 s on 16 vCPUs (AMD EPYC).", "r²SCAN relaxations of forms, paths and saddles in the DFT code, 26 runs (128 to 129 atoms): 116 to 5,535 s each on 16 vCPUs (AMD EPYC, AMD EPYC 9755, Intel Xeon, Intel Xeon Platinum 8488C).", "r²SCAN single point, with a search for lower electronic states, in the DFT code, 8 runs (128 to 129 atoms): 50 to 66 s each on one H100.", "PBEsol stresses of the perfect crystal, for its lattice, in the DFT code (1 atoms): 5 s on 16 vCPUs (AMD EPYC).", "PBEsol single point, with a search for lower electronic states, in the DFT code, 8 runs (108 to 129 atoms): 21 to 31 s each on one H100.", "RPBE stresses of the perfect crystal, for its lattice, in the DFT code (1 atoms): 5 s on 16 vCPUs (AMD EPYC).", "RPBE single point, with a search for lower electronic states, in the DFT code, 7 runs (108 to 129 atoms): 25 to 29 s each on one H100.", "r²SCAN single point, with a search for lower electronic states, in the DFT code, 2 runs (108 to 128 atoms): 49 to 52 s each on one H200.", "PBEsol single point, with a search for lower electronic states, in the DFT code, 2 runs (109 to 128 atoms): 153 to 652 s each on 16 vCPUs (Intel Xeon, Intel Xeon 6975P-C).", "RPBE single point, with a search for lower electronic states, in the DFT code, 3 runs (109 to 128 atoms): 150 to 630 s each on 16 vCPUs (Intel Xeon, Intel Xeon 6975P-C).", "r²SCAN relaxations of forms, paths and saddles in the DFT code, 4 runs (108 to 109 atoms): 270 to 556 s each on 8 vCPUs (AMD EPYC, Intel Xeon).", "r²SCAN single point, with a search for lower electronic states, in the DFT code, 4 runs (108 to 109 atoms): 322 to 1,047 s each on 16 vCPUs (AMD EPYC, Intel Xeon).", "PBEsol single point, with a search for lower electronic states, in the DFT code (108 atoms): 20 s on one H200.", "RPBE single point, with a search for lower electronic states, in the DFT code (108 atoms): 27 s on one H200."]}